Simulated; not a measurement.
{"material": "Fmmm Rb₂P₃(111) on P4₂/mnm ZnF₂(110)", "family": "junctions of semiconductors and insulators", "design": {"substrate": "ZnF2", "film": "Rb2P3", "fit": 1}, "method": "One abrupt interface between two stoichiometric slabs in vacuum, at 0 K, with the film strained to the substrate. Indices are on the axes of each space group's standard setting. Each crystal was relaxed beforehand in r²SCAN+rVV10 in VASP. The learned potential PET-MAD ranked its faces and endings, and with D3 chose the arrangement, and but for magnetic metals and some other magnets set the film's thinning and inner displacements and each slab's far face, which DFT holds as they are. r²SCAN+rVV10 in our DFT code (PAW, 480 eV, dipole correction) relaxed up to 6 Å on each side of the interface, and the same atoms of each slab alone, for up to three pairs of endings. The values are those of the pair with the highest work of separation less the cost of its two cuts, which is the potential's less what the bare slabs gain in DFT. Band edges are those of the unstrained bulk crystals in HSE06, plus any spin–orbit shift from r²SCAN in VASP, lined up by the atoms' potentials in each slab's middle, and followed to the interface along any field there.", "check_against_measurements": {"summary": "The valence offsets were compared with published measurements on 103 pairs, whatever face was measured, and the conduction offsets on 40, many of them derived from measured gaps. They were 0.91 and 0.93 eV off (root mean square). Half of the valence offsets were within 0.38 eV, but 19 missed by over 1 eV, and the worst by 3.9 eV. Sorted afterwards, those with a face that is said to be made neutral by a partly filled plane, or with a warning of a field, did no better than predicting no change, and those with a gap of over 6 eV were about 1.2 eV off. The work and the dipole are unchecked. About a fifth of the library was added after this comparison: most of its magnets, ordered alloys and semimetals, every crystal of over 24 atoms, and those with Pr, Nd or a noble gas.", "properties": {"valence offset": {"bar": "missed, with a mean error in a change of 0.92 eV, against a bar of 0.35 and 1.76 for predicting no change", "least_change_taken_as_resolved": "0.95 eV"}, "conduction offset": {"bar": "missed, with a mean error in a change of 0.70 eV, against a bar of 0.35 and 1.42 for predicting no change", "least_change_taken_as_resolved": "0.95 eV"}}}, "warnings": ["Nothing tests how far the two crystals would react in time, or whether this interface could be grown. Other faces, endings or oxygen contents can give very different values."], "caution": "Some of these results are doubtful; see the notes after them.", "substrate": {"formula": "ZnF2", "space_group": "P4_2/mnm", "lattice_lengths_A": [4.683, 4.683, 3.132], "face": "(110)", "cells_in_the_ending": 1, "outer_planes_before_relaxing": "F, Zn₂F₂ at 1.3 Å, F at 2.6 Å", "on_the_relaxed_bare_face": "each element's outermost atom lies at a depth of 0.0 Å for F and 1.1 Å for Zn", "hse06_gap_eV": 6.15, "r2scan_rvv10_gap_without_spin_orbit_coupling_eV": 4.2, "spin_orbit_coupling_included": true, "bare_ionisation_energy_eV": 10.36, "bare_electron_affinity_eV": 4.21}, "film": {"formula": "Rb2P3", "space_group": "Fmmm", "lattice_lengths_A": [8.96, 9.588, 14.57], "face": "(111)", "cells_in_the_ending": 1, "outer_planes_before_relaxing": "Rb₂P, P₂ at 0.8 Å, P₂ at 2.5 Å", "on_the_relaxed_bare_face": "each element's outermost atom lies at a depth of 0.0 Å for P and 0.1 Å for Rb", "note": "The lattice lengths are the unstrained crystal's, and the bare levels the strained film's.", "hse06_gap_eV": 1.36, "r2scan_rvv10_gap_without_spin_orbit_coupling_eV": 0.94, "spin_orbit_coupling_included": true, "bare_ionisation_energy_eV": 2.74, "bare_electron_affinity_eV": 1.39}, "fit": "2 cells of Rb₂P₃(111) on 5 of ZnF₂(110), with [1-10] along [1-10], in 103.7 Å² and 260 atoms; the film is strained by +1.5% and −2.5% in the plane and +0.5% along its normal", "values": {"valence_offset_eV": 5.58, "conduction_offset_eV": 0.78, "work_of_separation_J_per_m2": 0.54, "shortest_distance_across_A": 2.28, "interface_dipole_eV": -2.04, "alignment": "staggered (type II), with the lower conduction edge in ZnF₂ and the higher valence edge in Rb₂P₃"}, "standard_errors": {"valence_offset_eV": 0.2, "conduction_offset_eV": 0.2, "interface_dipole_eV": 0.2}, "definitions": {"valence_offset_eV": "The film's valence edge less the substrate's.", "conduction_offset_eV": "The film's conduction edge less the substrate's.", "work_of_separation_J_per_m2": "The energy to part the interface into two relaxed slabs, with the film still strained.", "shortest_distance_across_A": "The shortest distance between an atom of the substrate and one of the film.", "interface_dipole_eV": "How far joining raises the film's levels against the substrate's, from where a common vacuum level puts them.", "standard_errors": "Rough allowances for tied endings, a field in a slab, charge in r²SCAN's bands or a semimetal's gap on the k-mesh. They aren't statistical, and leave out the method's own error."}, "search": ["the learned potential PET-MAD, with D3's dispersion, relaxed 32 placings, and has a work of separation of 0.86 J/m² for this one", "ZnF₂ ends, before relaxing and in one cell of its face, in F, Zn₂F₂ at 1.3 Å, F at 2.6 Å", "Rb₂P₃ ends, before relaxing and in one cell of its face, in Rb₂P, P₂ at 0.8 Å, P₂ at 2.5 Å"], "other_endings": [], "bonding": "shortest distance across 2.28 Å (P–Zn, the film's atom first); contacts within 1.17 times their covalent radii and 0.7 Å of both atoms' shortest: P–Zn 1.0 per nm² at 2.28 Å, Rb–F 7.7 per nm² at 2.63–3.05 Å", "structure": {"cell_A": [[0.0, 6.623, 0.0], [-15.66, 0.0, 0.0], [0.0, 0.0, 56.0]], "symbols": "F Zn Zn F F F F Zn Zn F F F F Zn Zn F F F F Zn Zn F F F F Zn Zn F F F F Zn Zn F F F F Zn Zn F F F F Zn Zn F F F F Zn Zn F F F F Zn Zn F F F F Zn Zn F F F F Zn Zn F F F F Zn Zn F F F F Zn Zn F F F F Zn Zn F F F F Zn Zn F F F F Zn Zn F F F F Zn Zn F F F F Zn Zn F F F F Zn Zn F F F F Zn Zn F F F F Zn Zn F F F F Zn Zn F F F F Zn Zn F F F F Zn Zn F F F F Zn Zn F F F F Zn Zn F F F F Zn Zn F F F F Zn Zn F F F F Zn Zn F F F Rb P Rb P P P P Rb P Rb Rb P Rb P P P P Rb P Rb Rb P Rb P P P P Rb P Rb Rb P Rb P P P P Rb P Rb Rb P Rb P P P P Rb P Rb Rb P Rb P P P P Rb P Rb Rb P Rb P P P P Rb P Rb Rb P Rb P P P P Rb P Rb", "substrate_atoms": 180, "positions_from_the_learned_potential_A": [[-12.53, 6.62, 6.59], [-12.52, 3.31, 7.96], [-10.96, 0.0, 7.72], [-10.96, 2.09, 7.74], [-10.96, 4.54, 7.76], [-12.53, 0.01, 9.16], [-12.53, 3.31, 9.92], [-12.53, 6.62, 11.16], [-10.96, 3.31, 11.24], [-10.96, 5.31, 11.2], [-10.96, 1.31, 11.2], [-12.53, 3.31, 12.5], [-12.53, 0.0, 13.2], [-12.53, 3.31, 14.51], [-10.96, 0.0, 14.51], [-10.96, 2.01, 14.51], [-10.96, 4.62, 14.51], [-12.53, 0.0, 15.81], [-12.53, 3.31, 16.51], [-12.53, 0.0, 17.82], [-10.96, 3.31, 17.82], [-10.96, 5.32, 17.82], [-10.96, 1.31, 17.82], [-12.53, 3.31, 19.13], [-12.53, 0.0, 19.82], [-12.53, 3.31, 21.1], [-10.96, 0.0, 21.06], [-10.95, 2.01, 21.22], [-10.97, 4.63, 21.2], [-12.53, 0.0, 22.43], [-12.52, 3.31, 23.2], [-12.53, 0.02, 24.35], [-10.96, 3.33, 24.48], [-10.97, 5.43, 24.75], [-10.98, 1.28, 24.6], [-12.53, 3.36, 25.81], [-9.39, 6.62, 6.59], [-9.39, 3.31, 7.96], [-7.83, 0.0, 7.72], [-7.83, 2.09, 7.74], [-7.83, 4.54, 7.76], [-9.4, 0.01, 9.16], [-9.4, 3.31, 9.92], [-9.4, 6.62, 11.16], [-7.83, 3.31, 11.24], [-7.83, 5.31, 11.2], [-7.83, 1.31, 11.2], [-9.4, 3.31, 12.5], [-9.4, 0.0, 13.2], [-9.4, 3.31, 14.51], [-7.83, 0.0, 14.51], [-7.83, 2.01, 14.51], [-7.83, 4.62, 14.51], [-9.4, 0.0, 15.81], [-9.4, 3.31, 16.51], [-9.4, 0.0, 17.82], [-7.83, 3.31, 17.82], [-7.83, 5.32, 17.82], [-7.83, 1.31, 17.82], [-9.4, 3.31, 19.13], [-9.4, 0.0, 19.82], [-9.39, 3.32, 21.11], [-7.84, 0.0, 21.05], [-7.83, 2.0, 21.21], [-7.82, 4.63, 21.19], [-9.39, 6.6, 22.47], [-9.39, 3.37, 23.18], [-9.39, 0.05, 24.41], [-7.82, 3.34, 24.49], [-7.78, 5.45, 24.77], [-7.82, 1.28, 24.59], [-9.38, 3.41, 25.72], [-6.26, 6.62, 6.59], [-6.26, 3.31, 7.96], [-4.7, 0.0, 7.72], [-4.69, 2.09, 7.74], [-4.7, 4.54, 7.76], [-6.26, 0.01, 9.16], [-6.26, 3.31, 9.92], [-6.26, 6.62, 11.16], [-4.7, 3.31, 11.24], [-4.7, 5.31, 11.2], [-4.7, 1.31, 11.2], [-6.26, 3.31, 12.5], [-6.26, 0.0, 13.2], [-6.26, 3.31, 14.51], [-4.7, 0.0, 14.51], [-4.7, 2.01, 14.51], [-4.7, 4.62, 14.51], [-6.26, 0.0, 15.81], [-6.26, 3.31, 16.51], [-6.26, 0.0, 17.82], [-4.7, 3.31, 17.82], [-4.7, 5.32, 17.82], [-4.7, 1.31, 17.82], [-6.26, 3.31, 19.13], [-6.26, 0.0, 19.82], [-6.26, 3.32, 21.11], [-4.7, 0.0, 21.03], [-4.71, 2.01, 21.2], [-4.69, 4.62, 21.2], [-6.26, 6.61, 22.41], [-6.26, 3.33, 23.19], [-6.25, 0.08, 24.3], [-4.69, 3.3, 24.5], [-4.73, 5.39, 24.7], [-4.66, 1.21, 24.7], [-6.25, 3.29, 25.75], [-3.13, 6.62, 6.59], [-3.13, 3.31, 7.96], [-1.56, 0.0, 7.72], [-1.56, 2.09, 7.74], [-1.56, 4.54, 7.76], [-3.13, 0.01, 9.16], [-3.13, 3.31, 9.92], [-3.13, 6.62, 11.16], [-1.56, 3.31, 11.24], [-1.56, 5.31, 11.2], [-1.56, 1.31, 11.2], [-3.13, 3.31, 12.5], [-3.13, 0.0, 13.2], [-3.13, 3.31, 14.51], [-1.57, 0.0, 14.51], [-1.57, 2.01, 14.51], [-1.57, 4.62, 14.51], [-3.13, 0.0, 15.81], [-3.13, 3.31, 16.51], [-3.13, 0.0, 17.82], [-1.57, 3.31, 17.82], [-1.57, 5.32, 17.82], [-1.57, 1.31, 17.82], [-3.13, 3.31, 19.13], [-3.13, 0.0, 19.82], [-3.13, 3.31, 21.11], [-1.56, 6.62, 21.05], [-1.57, 2.0, 21.18], [-1.56, 4.62, 21.21], [-3.14, 0.01, 22.42], [-3.13, 3.29, 23.19], [-3.13, 6.53, 24.33], [-1.56, 3.28, 24.5], [-1.54, 5.34, 24.54], [-1.6, 1.17, 24.8], [-3.14, 3.28, 25.74], [-15.66, 6.62, 6.59], [-15.66, 3.31, 7.96], [-14.09, 0.0, 7.72], [-14.09, 2.09, 7.74], [-14.09, 4.54, 7.76], [-0.0, 0.01, 9.16], [-15.66, 3.31, 9.92], [-15.66, 6.62, 11.16], [-14.09, 3.31, 11.24], [-14.09, 5.31, 11.2], [-14.09, 1.31, 11.2], [0.0, 3.31, 12.5], [0.0, 0.0, 13.2], [0.0, 3.31, 14.51], [-14.09, 0.0, 14.51], [-14.09, 2.01, 14.51], [-14.09, 4.62, 14.51], [0.0, 0.0, 15.81], [0.0, 3.31, 16.51], [0.0, 0.0, 17.82], [-14.09, 3.31, 17.82], [-14.09, 5.32, 17.82], [-14.09, 1.31, 17.82], [0.0, 3.31, 19.13], [0.0, 0.0, 19.82], [-0.0, 3.3, 21.11], [-14.09, 6.62, 21.05], [-14.08, 2.01, 21.2], [-14.1, 4.62, 21.22], [-15.66, 0.05, 22.44], [-0.01, 3.23, 23.17], [-15.66, 6.62, 24.37], [-14.08, 3.32, 24.46], [-14.09, 5.38, 24.6], [-14.08, 1.23, 24.76], [-15.63, 3.24, 25.71], [-1.25, 5.98, 49.35], [-2.44, 2.6, 49.41], [-13.02, 1.41, 49.12], [-11.8, 4.7, 48.55], [-0.49, 2.63, 48.53], [-11.32, 3.39, 46.9], [-0.01, 1.39, 46.83], [-14.41, 4.73, 46.13], [-1.54, 0.12, 46.0], [-2.73, 3.34, 46.0], [-11.63, 3.09, 43.38], [-12.85, 6.32, 43.38], [-15.65, 1.69, 43.21], [-14.38, 5.04, 42.58], [-3.07, 3.05, 42.48], [-13.91, 3.78, 40.9], [-2.6, 1.78, 40.8], [-1.33, 5.12, 40.18], [-11.96, 3.79, 40.03], [-13.18, 0.42, 40.01], [-14.26, 3.46, 37.38], [-15.48, 0.07, 37.38], [-2.62, 2.06, 37.21], [-1.35, 5.41, 36.58], [-13.53, 0.11, 36.48], [-0.88, 4.15, 34.9], [-13.06, 5.47, 34.81], [-11.79, 2.19, 34.18], [-14.59, 4.17, 34.03], [-0.15, 0.79, 34.01], [-1.23, 3.96, 31.39], [-2.42, 0.62, 31.45], [-13.09, 5.62, 31.16], [-11.79, 2.24, 30.58], [-0.49, 0.68, 30.52], [-11.32, 0.94, 28.94], [-0.06, 6.0, 28.88], [-14.3, 2.51, 27.86], [-1.58, 4.76, 28.08], [-2.77, 1.48, 27.69], [-9.08, 2.67, 49.35], [-10.27, 5.91, 49.41], [-5.19, 4.72, 49.12], [-3.97, 1.39, 48.55], [-8.32, 5.94, 48.53], [-3.49, 0.08, 46.9], [-7.84, 4.7, 46.83], [-6.58, 1.42, 46.13], [-9.37, 3.43, 46.0], [-10.56, 0.03, 46.0], [-3.8, 6.4, 43.38], [-5.02, 3.01, 43.38], [-7.82, 5.0, 43.21], [-6.55, 1.73, 42.58], [-10.9, 6.36, 42.48], [-6.08, 0.47, 40.9], [-10.43, 5.09, 40.8], [-9.16, 1.81, 40.18], [-4.13, 0.48, 40.03], [-5.35, 3.73, 40.01], [-6.43, 0.15, 37.38], [-7.65, 3.38, 37.38], [-10.45, 5.37, 37.21], [-9.18, 2.1, 36.58], [-5.7, 3.42, 36.48], [-8.71, 0.84, 34.9], [-5.23, 2.16, 34.81], [-3.96, 5.5, 34.18], [-6.76, 0.86, 34.03], [-7.98, 4.1, 34.01], [-8.99, 0.29, 31.41], [-10.27, 3.54, 31.36], [-5.23, 2.55, 31.15], [-3.96, 5.97, 30.67], [-8.36, 3.59, 30.41], [-3.52, 4.78, 28.95], [-7.86, 2.19, 28.87], [-6.65, 5.23, 27.55], [-9.36, 0.91, 28.09], [-10.72, 4.24, 27.82]], "relaxed_positions_A": [[-12.53, 6.62, 6.59], [-12.52, 3.31, 7.96], [-10.96, 0.0, 7.72], [-10.96, 2.09, 7.74], [-10.96, 4.54, 7.76], [-12.53, 0.01, 9.16], [-12.53, 3.31, 9.92], [-12.53, 6.62, 11.16], [-10.96, 3.31, 11.24], [-10.96, 5.31, 11.2], [-10.96, 1.31, 11.2], [-12.53, 3.31, 12.5], [-12.53, 0.0, 13.2], [-12.53, 3.31, 14.51], [-10.96, 0.0, 14.51], [-10.96, 2.01, 14.51], [-10.96, 4.62, 14.51], [-12.53, 0.0, 15.81], [-12.53, 3.31, 16.51], [-12.53, 0.0, 17.82], [-10.96, 3.31, 17.82], [-10.96, 5.32, 17.82], [-10.96, 1.31, 17.82], [-12.53, 3.31, 19.13], [-12.53, 0.0, 19.82], [-12.53, 3.33, 21.11], [-10.91, 0.02, 21.18], [-10.96, 2.03, 21.17], [-10.98, 4.62, 21.13], [-12.54, -0.01, 22.44], [-12.56, 3.36, 23.13], [-12.47, 0.02, 24.39], [-11.02, 3.47, 24.41], [-11.15, 5.38, 24.96], [-10.98, 1.38, 24.57], [-12.58, 3.27, 25.75], [-9.39, 6.62, 6.59], [-9.39, 3.31, 7.96], [-7.83, 0.0, 7.72], [-7.83, 2.09, 7.74], [-7.83, 4.54, 7.76], [-9.4, 0.01, 9.16], [-9.4, 3.31, 9.92], [-9.4, 6.62, 11.16], [-7.83, 3.31, 11.24], [-7.83, 5.31, 11.2], [-7.83, 1.31, 11.2], [-9.4, 3.31, 12.5], [-9.4, 0.0, 13.2], [-9.4, 3.31, 14.51], [-7.83, 0.0, 14.51], [-7.83, 2.01, 14.51], [-7.83, 4.62, 14.51], [-9.4, 0.0, 15.81], [-9.4, 3.31, 16.51], [-9.4, 0.0, 17.82], [-7.83, 3.31, 17.82], [-7.83, 5.32, 17.82], [-7.83, 1.31, 17.82], [-9.4, 3.31, 19.13], [-9.4, 0.0, 19.82], [-9.39, 3.34, 21.15], [-7.89, 0.02, 21.16], [-7.83, 2.03, 21.16], [-7.81, 4.62, 21.12], [-9.39, 6.61, 22.42], [-9.39, 3.49, 23.17], [-9.43, 1.11, 25.78], [-7.77, 3.46, 24.46], [-7.59, 5.4, 24.95], [-7.84, 1.37, 24.58], [-9.42, 3.22, 25.67], [-6.26, 6.62, 6.59], [-6.26, 3.31, 7.96], [-4.7, 0.0, 7.72], [-4.69, 2.09, 7.74], [-4.7, 4.54, 7.76], [-6.26, 0.01, 9.16], [-6.26, 3.31, 9.92], [-6.26, 6.62, 11.16], [-4.7, 3.31, 11.24], [-4.7, 5.31, 11.2], [-4.7, 1.31, 11.2], [-6.26, 3.31, 12.5], [-6.26, 0.0, 13.2], [-6.26, 3.31, 14.51], [-4.7, 0.0, 14.51], [-4.7, 2.01, 14.51], [-4.7, 4.62, 14.51], [-6.26, 0.0, 15.81], [-6.26, 3.31, 16.51], [-6.26, 0.0, 17.82], [-4.7, 3.31, 17.82], [-4.7, 5.32, 17.82], [-4.7, 1.31, 17.82], [-6.26, 3.31, 19.13], [-6.26, 0.0, 19.82], [-6.26, 3.32, 21.13], [-4.7, 0.0, 21.07], [-4.7, 2.0, 21.13], [-4.68, 4.62, 21.14], [-6.25, 6.62, 22.4], [-6.24, 3.33, 23.14], [-6.34, 0.06, 24.32], [-4.7, 3.25, 24.52], [-4.71, 5.31, 24.6], [-4.71, 1.16, 24.62], [-6.24, 3.21, 25.73], [-3.13, 6.62, 6.59], [-3.13, 3.31, 7.96], [-1.56, 0.0, 7.72], [-1.56, 2.09, 7.74], [-1.56, 4.54, 7.76], [-3.13, 0.01, 9.16], [-3.13, 3.31, 9.92], [-3.13, 6.62, 11.16], [-1.56, 3.31, 11.24], [-1.56, 5.31, 11.2], [-1.56, 1.31, 11.2], [-3.13, 3.31, 12.5], [-3.13, 0.0, 13.2], [-3.13, 3.31, 14.51], [-1.57, 0.0, 14.51], [-1.57, 2.01, 14.51], [-1.57, 4.62, 14.51], [-3.13, 0.0, 15.81], [-3.13, 3.31, 16.51], [-3.13, 0.0, 17.82], [-1.57, 3.31, 17.82], [-1.57, 5.32, 17.82], [-1.57, 1.31, 17.82], [-3.13, 3.31, 19.13], [-3.13, 0.0, 19.82], [-3.13, 3.3, 21.15], [-1.56, 6.61, 21.11], [-1.57, 1.99, 21.11], [-1.57, 4.62, 21.16], [-3.15, 0.03, 22.42], [-3.14, 3.22, 23.15], [-3.14, 6.47, 24.38], [-1.58, 3.23, 24.53], [-1.54, 5.25, 24.31], [-1.59, 1.11, 24.71], [-3.15, 3.14, 25.7], [-15.66, 6.62, 6.59], [-15.66, 3.31, 7.96], [-14.09, 0.0, 7.72], [-14.09, 2.09, 7.74], [-14.09, 4.54, 7.76], [-0.0, 0.01, 9.16], [-15.66, 3.31, 9.92], [-15.66, 6.62, 11.16], [-14.09, 3.31, 11.24], [-14.09, 5.31, 11.2], [-14.09, 1.31, 11.2], [0.0, 3.31, 12.5], [0.0, 0.0, 13.2], [0.0, 3.31, 14.51], [-14.09, 0.0, 14.51], [-14.09, 2.01, 14.51], [-14.09, 4.62, 14.51], [0.0, 0.0, 15.81], [0.0, 3.31, 16.51], [0.0, 0.0, 17.82], [-14.09, 3.31, 17.82], [-14.09, 5.32, 17.82], [-14.09, 1.31, 17.82], [0.0, 3.31, 19.13], [0.0, 0.0, 19.82], [-0.0, 3.29, 21.14], [-14.08, 6.62, 21.09], [-14.08, 2.01, 21.13], [-14.12, 4.62, 21.15], [-15.65, 0.05, 22.43], [-0.01, 3.19, 23.13], [-15.66, 6.55, 24.41], [-14.1, 3.28, 24.46], [-14.11, 5.33, 24.57], [-14.06, 1.19, 24.63], [-15.64, 3.14, 25.66], [-1.26, 5.87, 49.11], [-2.44, 2.49, 49.17], [-13.03, 1.29, 48.88], [-11.81, 4.58, 48.31], [-0.49, 2.52, 48.29], [-11.33, 3.27, 46.66], [-0.01, 1.27, 46.59], [-14.41, 4.61, 45.89], [-1.54, 0.0, 45.76], [-2.73, 3.23, 45.76], [-11.63, 2.97, 43.14], [-12.85, 6.21, 43.14], [-15.65, 1.57, 42.97], [-14.39, 4.93, 42.34], [-3.07, 2.94, 42.24], [-13.92, 3.66, 40.66], [-2.61, 1.67, 40.56], [-1.33, 5.01, 39.94], [-11.97, 3.68, 39.79], [-13.18, 0.3, 39.77], [-14.27, 3.34, 37.14], [-15.48, -0.04, 37.14], [-2.63, 1.94, 36.97], [-1.36, 5.3, 36.34], [-13.53, -0.0, 36.24], [-0.89, 4.03, 34.66], [-13.07, 5.35, 34.56], [-11.79, 2.07, 33.94], [-14.6, 4.05, 33.79], [-0.15, 0.68, 33.77], [-1.23, 3.98, 31.06], [-2.4, 0.58, 31.24], [-13.15, 5.52, 30.98], [-11.79, 2.03, 30.36], [-0.45, 0.65, 30.31], [-11.45, 0.88, 28.56], [-0.02, 6.05, 28.58], [-14.41, 2.58, 27.92], [-1.62, 4.93, 27.68], [-2.76, 1.51, 27.86], [-9.09, 2.55, 49.11], [-10.27, 5.8, 49.17], [-5.2, 4.61, 48.88], [-3.98, 1.27, 48.31], [-8.32, 5.83, 48.29], [-3.5, -0.04, 46.66], [-7.84, 4.59, 46.59], [-6.58, 1.3, 45.89], [-9.37, 3.31, 45.76], [-10.56, -0.08, 45.76], [-3.8, 6.28, 43.14], [-5.02, 2.9, 43.14], [-7.82, 4.88, 42.97], [-6.56, 1.61, 42.34], [-10.9, 6.25, 42.24], [-6.09, 0.35, 40.66], [-10.44, 4.98, 40.56], [-9.16, 1.7, 39.94], [-4.14, 0.37, 39.79], [-5.35, 3.62, 39.77], [-6.44, 0.03, 37.14], [-7.65, 3.27, 37.14], [-10.46, 5.26, 36.97], [-9.19, 1.99, 36.34], [-5.7, 3.31, 36.24], [-8.72, 0.72, 34.66], [-5.24, 2.04, 34.56], [-3.96, 5.38, 33.94], [-6.77, 0.74, 33.79], [-7.98, 3.99, 33.77], [-9.0, 0.15, 31.2], [-10.31, 3.41, 31.04], [-5.19, 2.49, 30.98], [-3.96, 5.95, 30.43], [-8.36, 3.36, 30.22], [-3.53, 4.82, 28.66], [-7.86, 2.1, 28.55], [-6.62, 5.16, 27.61], [-9.35, 0.61, 28.0], [-10.83, 4.18, 27.75]], "largest_force_eV_per_A": 0.053}, "notes_on_the_results": {"warnings": ["In r²SCAN's narrower gaps the two crystals' bands overlap, so charge that passes between them may make the offsets too small.", "The joined cell has rearranged, moving an atom of Zn in ZnF₂ by 1.7 Å, and another search could end elsewhere."]}, "run_times": ["structure search with the learned potential PET-MAD and D3 (260 atoms): 661 s on 16 vCPUs (Intel Xeon).", "r²SCAN+rVV10 potentials and edges of a bulk crystal in our DFT code, 2 runs (6 to 10 atoms): 5 to 9 s each on 16 vCPUs (AMD EPYC, Intel Xeon).", "HSE06 band edges of a bulk crystal in our DFT code, 2 runs (6 to 10 atoms): 7 to 11 s each on 16 vCPUs (AMD EPYC).", "r²SCAN+rVV10 relaxation of a slab in our DFT code (260 atoms): 1,377 s on 60 vCPUs (Intel Xeon).", "r²SCAN+rVV10 single point of a slab in our DFT code (260 atoms): 205 s on 60 vCPUs (Intel Xeon).", "r²SCAN+rVV10 relaxation of a slab in our DFT code, 2 runs (80 to 180 atoms): 131 to 340 s each on 16 vCPUs (Intel Xeon).", "r²SCAN+rVV10 single point of a slab in our DFT code, 2 runs (80 to 180 atoms): 158 to 165 s each on 16 vCPUs (Intel Xeon)."]}